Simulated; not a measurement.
{"formula": "Ti2PtAs2", "space_group": "P6_3/mmc", "property": "Bader charges", "method": {"name": "r²SCAN, with Bader's analysis of the density", "program": "our DFT code", "known_error": "In our tests on over 100 crystals, our DFT code's and VASP's mean charges of an element differed by 0.01 e in the median, and by about 0.3 e at most, in perchlorates, where our DFT code's match a calculation with all the electrons."}, "notes": ["Sites are numbered by element in the order of the structure's list, and are given only where an element's atoms differ by 0.05 e or more.", "A Bader charge is not an oxidation state: in a salt it's usually smaller, and in an alloy it also counts how the atoms share the space.", "Our own script averages the atoms' charges, and gives any maximum of the density on a bond between two like atoms of a non-metal or metalloid to those atoms.", "Electrons between the atoms, as in an electride, count as an atom's unless the density has a maximum there.", "The values leave out spin–orbit coupling."], "structure": {"cell": {"a": 4.033, "c": 12.186}, "sites": [["Ti", "4f", "1/3", "2/3", 0.6037], ["Pt", "2b", 0, 0, 0.25], ["As", "2a", 0, 0, 0], ["As", "2c", "1/3", "2/3", 0.25]], "relaxed_in": "r²SCAN", "starting_structure": "a guess, made by putting other elements into a known structure and scaling its cell"}, "values": {"mean_charges_e": {"Ti": 1.46, "Pt": -1.11, "As": -0.9}, "charges_of_unlike_sites_e": {"As1": -1.46, "As2": -0.35}, "mean_basin_volumes_Å3": {"Ti": 11.2, "Pt": 20.2, "As": 21.6}}, "ground_state": {"method": "r²SCAN", "program": "our DFT code", "energy_above_hull_meV_per_atom": 271, "magnetic_order": "none"}, "run_times": {"this_property": ["Our DFT code, r²SCAN single point with Bader charges (10 atoms, 576 k-points): 16 s on 4 vCPUs (AMD EPYC)."]}}